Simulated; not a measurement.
{"formula": "Cu3Sc4Te8", "space_group": "Imm2", "property": "plasma frequency and Fermi velocity", "method": {"name": "r²SCAN+rVV10", "program": "The DFT code and BoltzTraP2 26.3.1", "known_error": "In our tests on 28 metals, its plasma frequencies missed the measured ones by 13% in the median and were mostly too high, most of all in the magnets Fe and FeSn, at 1.7 and 2.6 times the measured."}, "notes": ["BoltzTraP2 interpolated the bands from 95 irreducible k-points. The sums over the Fermi surface are at 300 K, without spin–orbit coupling. The plasma frequency is Drude's, unscreened. All electrons are taken to have one mean free path λ, which isn't calculated. Correlations that make electrons heavier are left out."], "structure": {"cell": {"a": 8.338, "b": 8.377, "c": 11.595}, "sites": [["Cu", "2a", 0, 0, 0], ["Cu", "2a", 0, 0, 0.2233], ["Cu", "2b", 0, 0.5, 0.4747], ["Sc", "4c", 0.2373, 0, 0.6005], ["Sc", "4d", 0, 0.2629, 0.8482], ["Te", "4c", 0.2424, 0, 0.8552], ["Te", "4c", 0.2507, 0, 0.3521], ["Te", "4d", 0, 0.249, 0.6008], ["Te", "4d", 0, 0.2666, 0.1096]], "relaxed_in": "r²SCAN+rVV10", "starting_structure": "a guess, made by putting other elements into another crystal's structure, and relaxing or resizing it with learned potentials"}, "values": {"plasma_frequency_eV": 2.28, "rms_fermi_velocity_1e5_m_per_s": 4.75, "resistivity_times_mean_free_path_1e-16_ohm_m2": 47.1, "lowest_plasma_frequency_eV": 2.22, "highest_plasma_frequency_eV": 2.39, "resistivity_times_mean_free_path_along_best_axis_1e-16_ohm_m2": 43.1, "resistivity_times_mean_free_path_along_worst_axis_1e-16_ohm_m2": 49.6}, "ground_state": {"method": "r²SCAN+rVV10", "program": "dft", "energy_above_hull_meV_per_atom": 9, "magnetic_order": "none"}, "notes_on_the_results": {"notes": ["The plasma frequency is 2.39 eV along b, 2.22 along a and 2.22 along c, with a root mean square of 2.28. On their own k-mesh, these sums have 0.24 states per eV and atom at the Fermi level.", "The resistivity times λ is 43.1 × 10⁻¹⁶ Ω m² along b, 49.1 along c and 49.6 along a, with a harmonic mean of 47.1."]}, "run_times": {"this_property": ["r²SCAN+rVV10 single point with band energies, 3 runs (15 atoms, 5×5×5 k-mesh): from 21 s (bands at 38 k-points) to 64 s (bands at 320 k-points) on 16 vCPUs (AMD EPYC), summing to 1.9 min.", "BoltzTraP2, band interpolation and Boltzmann transport, 2 runs (15 atoms, 3 bands): 3 s (38 irreducible k-points) and 3 s (95 irreducible k-points) on 4 vCPUs (AMD EPYC).", "Together these used 31 vCPU-minutes."]}}